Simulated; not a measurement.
{"property": "how strain changes a point defect's energies", "host": "α-quartz", "formula": "SiO2", "defect": "C on a site of O paired with Mg on a site of Si", "symbol": "C_O–Mg_Si", "method": "Plane-wave PAW DFT, in a supercell of 144 sites with one k-point away from Γ, Gaussian smearing of 0.01 eV and no symmetry, at 0 K and without vibrations, dispersion or spin–orbit coupling. Each charge starts from its own lowest site, structure and spin, which a search of many sites, rebonded shapes and random moves had found in r²SCAN and HSE06, without strain and with an older build. HSE06 relaxed the atoms to 0.005 eV/Å without strain, and to 0.01 at each strain of the series. DD-r²SCAN and r²SCAN each moved the atoms again, without strain. Each method has its own lattice and elastic constants, and its cutoff's middle is 510 eV in HSE06, 570 eV in DD-r²SCAN and 570 eV in r²SCAN. DD-r²SCAN is a dielectric-dependent global hybrid on r²SCAN, whose 41.7% of exact exchange is the inverse of r²SCAN's optical permittivity. G₀W₀ gives only the slope of the host's gap, on r²SCAN's orbitals and lattice and among 4×4×2 k-points, and warned that its gap or screening isn't converged. Each relaxed cell was searched for lower electronic states, with an open shell's net spin held. A strained one starts from the unstrained structure and magnetic order, so another form may come lower under strain. Dipoles come from the stress less the perfect supercell's, averaged over the defect's own symmetry. Charged formation energies have Kumagai and Oba's correction, with r²SCAN's static permittivity and its slope in the strain. Their dipoles take the band edge's own slope, in place of the program's estimated offset.", "known_error": "Against measurements, and as a share of their mean size, HSE06 missed the volumes of 12 dopants in Si, Ge, GaAs and diamond by 20% on average, the pressure shifts of 16 levels in Si, Ge, GaAs and InP by 19%, and the traceless dipoles of 6 defects in Si and diamond by 26%, with every clear sign right. Most of those levels' shifts are largely the band's own. No other host was checked, and so no oxide or nitride.", "definitions": "Strain and stress are positive in tension. The conventional cell's a lies along x and its b in the plane of x and y, and tensors are listed as xx, yy, zz, yz, xz and xy. The elastic dipole is minus the formation energy's slope in the strain, with the atoms' chemical potentials fixed. The relaxation volume is that energy's slope in the pressure, where 1 Å³ is 6.24 meV/GPa. It's the crystal's change of volume at a fixed number of sites. An atom's listed neighbours are only its nearest, and may leave out bonds that are over about a tenth longer. A charged defect's values depend on where its electrons go, and have the Fermi level tied to the valence band's top unless they name the conduction band. Where a strain splits either edge, dipoles and slopes take its mean, while the series takes the highest valence state and the lowest conduction one. Under biaxial strain the crystal is a film on the named plane with a free face, and under uniaxial stress a bar along the named direction with free sides, both by linear elasticity. Slopes are for the printed orientation under each equivalent plane or direction. The series takes at each sign the one that lowers the energy most, as if the defect could turn. Each charge is oriented and turned by itself, so the difference of two charges' printed slopes needn't be a level's. The values hold only for the printed form and its copies under the host's symmetry. Any form on an unlike site or along an unlike bond wasn't strained, though it can lie close in energy and have slopes of the other sign.", "notes": ["In this host relaxation volumes, and the slopes that follow from them, can depend on the supercell's size. In r²SCAN a larger supercell changed 5 of 14 tested states' relaxation volumes in this host by 12 to 26%.", "A charged state's volume from the pressure series' energies is rough in this host. A level that involves a strongly relaxed state can depend on the cell. ", "At the charge +1: In the search its energy depended noticeably on the supercell's size.", "At the charge 0: Another spin lay close in the search, so the spin is uncertain.", "By the search it can also take the charge -4, -3, -2 and +2, at which it wasn't strained.", "All the methods share a supercell and k-point that needn't have the host's symmetry. Where an unpaired electron has nearly equal orbitals to choose from, that can pick one or turn the dipole.", "In HSE06 even the far atoms around the charge +1 moved by a mean 0.12 Å, so its dipole probably depends on the supercell.", "At a biaxial strain of +2% in HSE06, the charge 0 may have changed its form, as an atom moved 0.38 Å.", "In HSE06 even the far atoms around the charge -1 moved by a mean 0.10 Å, so its dipole probably depends on the supercell."], "host_crystal": {"space_group": "P3_221", "a_b_c_Å": {"HSE06": [4.982, 4.982, 5.467], "DD-r²SCAN": [4.904, 4.904, 5.392], "r²SCAN": [4.919, 4.919, 5.416]}, "volume_per_atom_Å3": {"HSE06": 13.06, "DD-r²SCAN": 12.48, "r²SCAN": 12.61}, "bulk_modulus_GPa": {"HSE06": 32, "DD-r²SCAN": 36, "r²SCAN": 38}, "elastic_constants_in_HSE06_GPa": {"C11": 87, "C12": -3, "C13": 7, "C14": 20, "C24": -20, "C33": 94, "C44": 55, "C56": 20, "C66": 45}, "band_gap_eV": {"HSE06": 7.7, "DD-r²SCAN": 10.63, "r²SCAN": 6.61}, "gap_under_pressure_meV_per_GPa": {"HSE06": 105.0, "DD-r²SCAN": 129.0, "r²SCAN": 93.1, "G₀W₀": 77.2}, "dipole_to_add_per_unit_charge_for_the_conduction_band_in_HSE06_eV": [3.5, 3.5, 3.0, 0.0, 0.0, 0.0]}, "states": [{"charge": 1, "net_spin_μB": 1, "structure_in_HSE06": {"point_group_within_0.04_Å": "1", "in_words": "One C lies between the sites, with 2 O at 1.34 to 1.45 Å and 1 Si at 2.01 Å. One Mg lies between the sites, with 1 O at 1.82 Å and 3 O at 1.99 to 2.10 Å. One O lies between the sites, with 1 C at 1.45 Å, 1 Si at 1.70 Å and 1 Mg at 1.99 Å. A site of O, which in the perfect crystal has 2 neighbours at a mean 1.61 Å, is empty, with 1 Si at 1.14 Å from its middle. A site of Si, which in the perfect crystal has 4 neighbours at a mean 1.61 Å, is empty, with 1 O at 1.48 Å and 1 O at 1.91 Å from its middle. A site of O, which in the perfect crystal has 2 neighbours at a mean 1.61 Å, is empty, with 1 Si at 1.54 Å from its middle. The host's other largest moves are O by 0.66 Å, O by 0.65 Å, O by 0.51 Å and Si by 0.51 Å. The largest moments, in μB, are 0.61 on C and 0.14 on O.", "nearest_atoms_Å": ["O -0.12 0.57 0.32", "Mg -1.70 -0.59 0.01", "C 1.13 -0.01 -0.13", "Si 1.62 -1.77 0.72", "O 1.47 0.41 -1.35", "Si -0.65 2.00 1.08", "O -0.94 -1.52 -1.37", "O -3.74 -0.93 0.15", "O -2.10 -1.85 1.64", "O 0.38 -2.18 1.71", "O -1.11 3.13 0.06"]}, "Bader_charges_and_volumes_in_HSE06": "C +0.49 e and 11.5 Å³; Mg +1.77 e and 5.5 Å³; O -1.46 e and 14.7 Å³; the perfect host's O -1.68 e and 18.2 Å³; the perfect host's Si +3.35 e and 2.7 Å³", "elastic_dipole_eV": {"HSE06": [-0.2, -14.9, -11.4, 10.2, 8.3, 12.2], "DD-r²SCAN": [1.1, -13.5, -10.6, 10.1, 8.7, 11.2], "r²SCAN": [1.9, -11.5, -9.1, 10.0, 7.6, 9.7]}, "relaxation_volume_Å3": {"HSE06": -43.5, "DD-r²SCAN": -33.1, "r²SCAN": -25.2}, "relaxation_volume_with_the_Fermi_level_at_the_conduction_band_Å3": {"HSE06": -26.7, "DD-r²SCAN": -12.4, "r²SCAN": -10.3}, "slopes_of_the_formation_energy": {"meV_per_%_of_biaxial_strain": {"(0 0 1)": {"HSE06": 135, "DD-r²SCAN": 107, "r²SCAN": 75}}, "meV_per_%_of_strain_under_uniaxial_stress": {"[1 0 0]": {"HSE06": 27, "DD-r²SCAN": 4, "r²SCAN": -11}, "[1 1 0]": {"HSE06": 0, "DD-r²SCAN": -14, "r²SCAN": -21}, "[0 1 0]": {"HSE06": 167, "DD-r²SCAN": 147, "r²SCAN": 127}}}}, {"charge": 0, "net_spin_μB": 2, "structure_in_HSE06": {"point_group_within_0.04_Å": "1", "in_words": "One C has 1 O at 1.35 Å and 1 Si at 1.86 Å, and lies 0.61 Å from a site of O, which in the perfect crystal has 2 neighbours at a mean 1.61 Å. One Mg lies between the sites, with 2 O at 1.84 to 1.85 Å and 2 O at 2.16 to 2.26 Å. One O lies between the sites, with 2 Si at 1.62 to 1.65 Å. A site of Si, which in the perfect crystal has 4 neighbours at a mean 1.61 Å, is empty, with 1 C at 1.52 Å, 1 O at 1.77 Å and 1 O at 2.04 Å from its middle. A site of O, which in the perfect crystal has 2 neighbours at a mean 1.61 Å, is empty, with 1 Si at 1.45 Å and 1 Si at 1.92 Å from its middle. A site of O, which in the perfect crystal has 2 neighbours at a mean 1.61 Å, is empty, with 1 Si at 1.50 Å from its middle. In all, the count of empty sites is 3, and that of guests and atoms off their own sites 4. The host's other largest moves are O by 0.58 Å, O by 0.47 Å, O by 0.39 Å and O by 0.37 Å. The largest moments, in μB, are 1.34 on C, 0.24 on O and 0.19 on Si.", "nearest_atoms_Å": ["O -0.75 1.75 0.16", "O 0.20 -0.66 0.66", "C 1.33 -1.39 0.81", "Mg -0.33 -0.72 -1.43", "Si -1.63 2.96 -0.54", "Si -0.26 0.81 1.37", "O 1.40 -0.31 -1.93", "Si 1.98 -3.07 1.28", "O -0.64 -2.53 -1.30", "O -2.33 3.97 0.49", "O -1.26 0.68 -2.94", "O -3.02 -0.41 -1.50"]}, "Bader_charges_and_volumes_in_HSE06": "C -0.14 e and 17.3 Å³; Mg +1.76 e and 5.5 Å³; O -1.68 e and 18.2 Å³", "elastic_dipole_eV": {"HSE06": [-4.6, -5.0, 3.8, 3.1, 3.3, 13.8], "DD-r²SCAN": [-3.5, -3.5, 4.7, 3.6, 4.9, 12.2], "r²SCAN": [-2.7, -2.5, 5.0, 3.6, 4.9, 10.6]}, "relaxation_volume_Å3": {"HSE06": -11.7, "DD-r²SCAN": -5.4, "r²SCAN": -2.1}, "slopes_of_the_formation_energy": {"meV_per_%_of_biaxial_strain": {"(0 0 1)": {"HSE06": 102, "DD-r²SCAN": 78, "r²SCAN": 63}}, "meV_per_%_of_strain_under_uniaxial_stress": {"[1 0 0]": {"HSE06": 58, "DD-r²SCAN": 48, "r²SCAN": 40}, "[1 1 0]": {"HSE06": -70, "DD-r²SCAN": -78, "r²SCAN": -73}, "[0 1 0]": {"HSE06": 158, "DD-r²SCAN": 130, "r²SCAN": 112}}}}, {"charge": -1, "net_spin_μB": 1, "structure_in_HSE06": {"point_group_within_0.04_Å": "1", "in_words": "One C lies between the sites, with 1 O at 1.41 Å, 1 Si at 1.80 Å and 1 Mg at 2.07 Å. One Mg lies between the sites, with 2 O at 1.84 to 1.86 Å and 1 C at 2.07 Å. A site of O, which in the perfect crystal has 2 neighbours at a mean 1.61 Å, is empty, with 1 Si at 1.59 Å from its middle. A site of Si, which in the perfect crystal has 4 neighbours at a mean 1.61 Å, is empty, with 1 O at 1.79 Å, 1 O at 2.00 Å and 1 O at 2.22 Å from its middle. The host's other largest moves are O by 0.64 Å, O by 0.58 Å, O by 0.58 Å and O by 0.57 Å. The largest moments, in μB, are 0.62 on C, 0.12 on O and 0.12 on Si.", "nearest_atoms_Å": ["C -0.15 -0.16 -0.89", "Mg 0.27 0.15 1.11", "O 0.06 -1.50 -1.26", "Si -1.18 1.08 -1.71", "O -0.91 -1.00 1.98", "O 2.09 -0.06 1.19", "O -1.89 2.08 -0.59", "O 3.10 -0.01 3.59"]}, "Bader_charges_and_volumes_in_HSE06": "C -0.84 e and 19.0 Å³; Mg +1.71 e and 5.9 Å³", "elastic_dipole_eV": {"HSE06": [7.6, -15.0, 7.9, 2.8, 6.0, 7.0], "DD-r²SCAN": [7.8, -12.2, 8.8, 2.9, 7.3, 6.0], "r²SCAN": [7.5, -9.9, 8.6, 2.3, 7.3, 5.2]}, "relaxation_volume_Å3": {"HSE06": -1.8, "DD-r²SCAN": 4.2, "r²SCAN": 6.4}, "relaxation_volume_with_the_Fermi_level_at_the_conduction_band_Å3": {"HSE06": -18.7, "DD-r²SCAN": -16.5, "r²SCAN": -8.5}, "slopes_of_the_formation_energy": {"meV_per_%_of_biaxial_strain": {"(0 0 1)": {"HSE06": 86, "DD-r²SCAN": 57, "r²SCAN": 43}}, "meV_per_%_of_strain_under_uniaxial_stress": {"[1 0 0]": {"HSE06": -66, "DD-r²SCAN": -78, "r²SCAN": -75}, "[1 1 0]": {"HSE06": 51, "DD-r²SCAN": 42, "r²SCAN": 34}, "[0 1 0]": {"HSE06": 139, "DD-r²SCAN": 109, "r²SCAN": 95}}}}], "levels": [{"transition": "(+1/0)", "above_the_valence_band_eV": {"HSE06": 4.24, "DD-r²SCAN": 5.97, "r²SCAN": 3.39}, "growth_of_its_distance_from_the_valence_band_meV_per_GPa": {"HSE06": 198, "DD-r²SCAN": 173, "r²SCAN": 144}, "growth_of_its_distance_from_the_conduction_band_meV_per_GPa": {"HSE06": -93, "DD-r²SCAN": -44, "r²SCAN": -51}}, {"transition": "(0/-1)", "notes": ["These charges' lowest forms are different centres, on unlike sites, along unlike axes or with their parts exchanged. So this level and its shifts hold only if the defect can move from one to the other."], "above_the_valence_band_eV": {"HSE06": 5.05, "DD-r²SCAN": 7.14, "r²SCAN": 4.34}, "growth_of_its_distance_from_the_valence_band_meV_per_GPa": {"HSE06": 62, "DD-r²SCAN": 60, "r²SCAN": 53}, "growth_of_its_distance_from_the_conduction_band_meV_per_GPa": {"HSE06": 43, "DD-r²SCAN": 69, "r²SCAN": 40}}], "agreement_of_the_methods": "Each of the defect's volumes and slopes has 3 methods. Of the 21 that aren't close to zero, they differ on the sign of 2 (the uniaxial slope for the charge +1 on [1 0 0] and the volume of the charge -1), and their range is a median 42% of the largest size. They agree on the order of the charges' volumes.", "series_in_HSE06": {"hydrostatic_pressure": {"volume_change_%": [-1.5, 0.0, 1.5], "pressure_GPa": [0.52, 0.0, -0.45], "band_gap_eV": [7.754, 7.702, 7.649], "charge_+1": {"change_in_formation_energy_meV": [-124, 0, 144], "the_same_at_the_conduction_band_meV": [-72, 0, 91], "mean_distance_from_C_to_its_2_nearest_O_Å": [1.395, 1.398, 1.401], "mean_distance_from_Mg_to_its_2_nearest_O_Å": [1.904, 1.904, 1.904]}, "charge_0": {"change_in_formation_energy_meV": [-30, 0, 40], "mean_distance_from_C_to_its_1_nearest_O_Å": [1.352, 1.354, 1.357], "mean_distance_from_Mg_to_its_2_nearest_O_Å": [1.841, 1.841, 1.84]}, "charge_-1": {"change_in_formation_energy_meV": [2, 0, 8], "mean_distance_from_C_to_its_1_nearest_O_Å": [1.403, 1.405, 1.408], "mean_distance_from_Mg_to_its_2_nearest_O_Å": [1.854, 1.851, 1.848]}, "(+1/0)_above_the_valence_band_eV": [4.334, 4.24, 4.135], "(0/-1)_between_different_centres_above_the_valence_band_eV": [5.087, 5.055, 5.024]}, "biaxial_strain_on_(0 0 1)": {"strain_%": [-2.0, -1.0, 0.0, 1.0, 2.0], "stress_GPa": [-1.82, -0.88, 0.0, 0.78, 1.53], "volume_change_per_unit_strain": 1.85, "band_gap_eV": [7.834, 7.768, 7.702, 7.633, 7.55], "rise_of_the_valence_top_beyond_its_mean_slope_meV": [-1, -1, 0, 4, 21], "charge_+1": {"change_in_formation_energy_meV": [-233, -125, 0, 154, 376], "the_same_at_the_conduction_band_meV": [-101, -60, 0, 85, 224], "mean_distance_from_C_to_its_2_nearest_O_Å": [1.391, 1.394, 1.398, 1.402, 1.408], "mean_distance_from_Mg_to_its_2_nearest_O_Å": [1.899, 1.902, 1.904, 1.906, 1.906]}, "charge_0": {"change_in_formation_energy_meV": [-172, -93, 0, 109, 232], "mean_distance_from_C_to_its_1_nearest_O_Å": [1.346, 1.35, 1.354, 1.359, 1.364], "mean_distance_from_Mg_to_its_2_nearest_O_Å": [1.84, 1.841, 1.841, 1.841, 1.84]}, "charge_-1": {"change_in_formation_energy_meV": [-127, -73, 0, 94, 210], "mean_distance_from_C_to_its_1_nearest_O_Å": [1.399, 1.401, 1.405, 1.41, 1.415], "mean_distance_from_Mg_to_its_2_nearest_O_Å": [1.853, 1.852, 1.851, 1.849, 1.846]}, "(+1/0)_above_the_valence_band_eV": [4.301, 4.272, 4.24, 4.195, 4.096], "(0/-1)_between_different_centres_above_the_valence_band_eV": [5.1, 5.075, 5.055, 5.039, 5.033]}, "uniaxial_stress_along_[1 0 0]_unless_another_is_named": {"strain_%": [-1.0, 0.0, 1.0], "stress_GPa": [-0.8, 0.0, 0.8], "volume_change_per_unit_strain": 0.89, "band_gap_eV": [7.733, 7.702, 7.657], "rise_of_the_valence_top_beyond_its_mean_slope_meV": [0, 0, 13], "charge_+1": {"direction": ["[0 1 0]", null, "[1 1 0]"], "change_in_formation_energy_meV": [-155, 0, 15], "the_same_at_the_conduction_band_meV": [-124, 0, -31], "mean_distance_from_C_to_its_2_nearest_O_Å": [1.395, 1.398, 1.399], "mean_distance_from_Mg_to_its_2_nearest_O_Å": [1.906, 1.904, 1.907]}, "charge_0": {"direction": ["[0 1 0]", null, "[1 1 0]"], "change_in_formation_energy_meV": [-145, 0, -75], "mean_distance_from_C_to_its_1_nearest_O_Å": [1.35, 1.354, 1.354], "mean_distance_from_Mg_to_its_2_nearest_O_Å": [1.84, 1.841, 1.841]}, "charge_-1": {"direction": ["[0 1 0]", null, "[1 0 0]"], "change_in_formation_energy_meV": [-123, 0, -83], "mean_distance_from_C_to_its_1_nearest_O_Å": [1.401, 1.405, 1.405], "mean_distance_from_Mg_to_its_2_nearest_O_Å": [1.852, 1.851, 1.853]}, "(+1/0)_above_the_valence_band_eV": [4.25, 4.24, 4.15], "(0/-1)_between_different_centres_above_the_valence_band_eV": [5.077, 5.055, 5.047]}}, "run_times": ["HSE06 relaxation and search for lower states of the perfect supercell, in the DFT code (144 atoms): 24 s on one H200.", "HSE06 relaxation and search for lower states, in the DFT code, 3 runs (144 atoms): 26 to 30 s each on one H100.", "HSE06 relaxations and searches for lower states under strain of the perfect supercell, in the DFT code, 2 runs (144 atoms): 36 to 37 s each on one H100.", "HSE06 relaxations and searches for lower states under strain of the perfect supercell, in the DFT code, 3 runs (144 atoms): 38 to 68 s each on one H200.", "HSE06 relaxations and searches for lower states under strain, in the DFT code, 3 runs (144 atoms): 143 to 211 s each on one H100.", "DD-r²SCAN relaxation and search for lower states of the perfect supercell, in the DFT code (144 atoms): 47 s on one H200.", "DD-r²SCAN relaxation and search for lower states, in the DFT code, 3 runs (144 atoms): 39 to 45 s each on one H100.", "r²SCAN relaxation and search for lower states of the perfect supercell, in the DFT code (144 atoms): 97 s on 8 vCPUs (AMD EPYC).", "r²SCAN relaxation and search for lower states, in the DFT code, 3 runs (144 atoms): 184 to 229 s each on 8 vCPUs (AMD EPYC 9755)."]}